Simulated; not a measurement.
{"property": "wetting of a surface by a metal: the energies of its first pseudomorphic layers", "metal": "Re", "substrate": "Au(111)", "series": ["Whole layers on Au(111), by the metal", "Whole layers of Re, by the substrate"], "slab": "The slab was cut from the bulk crystal, and its lowest 2 atoms are held. Its cell has 8 atoms.", "method": "Plane-wave PAW DFT, with a dipole correction, a 17×17 k-mesh and 0.15 eV of Gaussian smearing, from which the energies are extrapolated to none. r²SCAN+rVV10 (cutoff 450 eV) chose the structures. PBEsol (420 eV), rev-vdW-DF2 (420 eV) and RPBE (420 eV) relaxed those again wherever they give a value, with no wider search. Each of these has its own lattice constant. In the DFT code each final energy had a search for lower electronic states with collinear spins, which doesn't try every magnetic order. There is no spin–orbit, zero-point or thermal term, and no vibrations were calculated. The free atom is in each method's lowest state, which needn't be the real atom's.", "search": "Each layer has one atom in the face's smallest cell. It was relaxed from each deep hollow of the best stack so far. Each method then relaxed the best again from a shifted start with no symmetry, while the other places may be saddles. The buried layer began as the first, with its atom and the substrate's top one swapped. The face's smallest cell allows nothing with a longer period, such as a slightly denser or looser layer, a dislocation, a ripple, or an alloy or antiferromagnetic order within a layer, any of which could lie lower. The clean face is unreconstructed too, which favours wetting where the real one reconstructs.", "definitions": "A layer's energy is the best stack's with it less the best without it, for each atom, over the unstrained bulk metal. If the first is negative, a whole layer is lower than large islands on this bare surface, so the metal wets it in equilibrium. If it's positive, this pseudomorphic layer alone doesn't wet.", "known_errors": "This method missed our own mark against measurements. In r²SCAN+rVV10 the first layer's sign gave the observed growth in 29 of 35 pairs, and wrongly said 'wets' in 1 and 'does not wet' in 5, while guessing that metals alone are wetted gets 29. Most of the latter misses are cobalt's. Real growth needn't be in equilibrium, and no nitride or carbide was among those pairs. On twelve of their own faces, metals' layers, which should be zero, were within 0.04 eV of it (about 1% of their cohesive energies). The smallest cell can hold a layer that isn't stable. Growing a stack layer by layer can miss a lower one. ", "layers'_energies_over_the_bulk_metal_eV": {"layer 1": {"r²SCAN+rVV10": 2.16, "PBEsol": 2.04, "rev-vdW-DF2": 2.08, "RPBE": 2.22}, "layer 2": {"r²SCAN+rVV10": -0.81, "PBEsol": -0.76, "rev-vdW-DF2": -0.75, "RPBE": -0.75}, "layer 3": {"r²SCAN+rVV10": 0.52, "PBEsol": 0.47, "rev-vdW-DF2": 0.5, "RPBE": 0.55}}, "agreement_on_the_sign": {"layer 1": "all 4 methods agree", "layer 2": "all 4 methods agree", "layer 3": "all 4 methods agree"}, "first_layer's_change_of_the_surface_energy_J_per_m2": {"r²SCAN+rVV10": 4.75, "PBEsol": 4.52, "rev-vdW-DF2": 4.51, "RPBE": 4.65}, "first_layer's_binding_against_free_atoms_eV": {"r²SCAN+rVV10": 5.8, "PBEsol": 6.75, "rev-vdW-DF2": 6.0, "RPBE": 4.83}, "first_layer_buried_under_the_substrate's_top_layer_over_lying_on_it_eV": {"r²SCAN+rVV10": -0.67, "PBEsol": -0.71, "rev-vdW-DF2": -0.69, "RPBE": -0.73}, "free_atom's_unpaired_electrons": {"r²SCAN+rVV10": 5.0, "PBEsol": 5.0, "rev-vdW-DF2": 5.0, "RPBE": 5.0}, "bulk_metal_cohesive_energy_eV": {"r²SCAN+rVV10": 7.96, "PBEsol": 8.79, "rev-vdW-DF2": 8.08, "RPBE": 7.04}, "in_r²SCAN+rVV10": {"surface_cell_ang": [[2.9, 0.0], [1.45, 2.511]], "bulk_metal": "hcp, with a = 2.752 Å and c = 4.453 Å", "principal_strains_of_the_layers_percent": {"against its own hcp (0001)": [5.4, 5.4]}, "clean_slab": {"work_function_eV": 5.26}, "with 1 layer": {"neighbours_beneath_from_the_first_layer_up": ["3 Au at 2.76 Å, and straight above Au at a depth of 6.94 Å"], "top_layer's_other_places_over_this_one_eV": {"3 Au at 2.77 Å, and straight above Au at a depth of 4.60 Å": 0.03}, "bader_charges_from_the_first_layer_up_e": [0.19], "Hirshfeld_moments_from_the_first_layer_up_muB": [0.0], "top_layer's_d_band_centre_within_-10_to_8_eV_of_the_Fermi_level_eV": -0.7, "work_function_eV": 5.84, "atoms_ang": ["Au 1.450 0.837 2.000", "Au 2.900 1.674 4.368", "Au 0.000 0.003 6.728", "Au 1.450 0.843 9.101", "Au 2.900 1.683 11.473", "Au 0.000 0.012 13.849", "Au 1.450 0.851 16.226", "Au 2.900 1.688 18.596", "Re 4.349 2.524 20.790"]}, "with 2 layers": {"neighbours_beneath_from_the_first_layer_up": ["1 Au at 2.82 Å and 2 Au at 2.83 Å, and straight above Au at a depth of 7.03 Å", "3 Re at 2.57 Å, and straight above Au at a depth of 4.23 Å"], "top_layer's_other_places_over_this_one_eV": {"3 Re at 2.58 Å, and straight above Au at a depth of 6.69 Å": 0.2}, "bader_charges_from_the_first_layer_up_e": [0.27, -0.05], "Hirshfeld_moments_from_the_first_layer_up_muB": [0.0, 0.0], "top_layer's_d_band_centre_within_-10_to_8_eV_of_the_Fermi_level_eV": -0.36, "work_function_eV": 4.85, "atoms_ang": ["Au 1.450 0.837 2.000", "Au 2.900 1.674 4.368", "Au 0.000 0.003 6.729", "Au 1.450 0.844 9.104", "Au 2.899 1.683 11.475", "Au -0.002 0.010 13.853", "Au 1.447 0.846 16.239", "Au 2.896 1.682 18.608", "Re 4.346 2.518 20.884", "Re 7.246 4.192 22.836"]}, "with 3 layers": {"neighbours_beneath_from_the_first_layer_up": ["3 Au at 2.81 Å, and straight above Au at a depth of 7.00 Å", "3 Re at 2.67 Å, and straight above Au at a depth of 4.33 Å", "3 Re at 2.65 Å, and straight above Re at a depth of 4.13 Å"], "top_layer's_other_places_over_this_one_eV": {"1 Re at 2.59 Å, 1 Re at 2.67 Å and 1 Re at 2.68 Å, and straight above Au at a depth of 8.76 Å": 0.04}, "bader_charges_from_the_first_layer_up_e": [0.16, 0.17, -0.11], "Hirshfeld_moments_from_the_first_layer_up_muB": [0.0, 0.0, 0.0], "top_layer's_d_band_centre_within_-10_to_8_eV_of_the_Fermi_level_eV": -0.43, "work_function_eV": 4.82, "atoms_ang": ["Au 1.450 0.837 2.000", "Au 2.900 1.674 4.368", "Au 0.001 -0.003 6.729", "Au 1.453 0.830 9.103", "Au 2.904 1.664 11.475", "Au 0.005 -0.013 13.854", "Au 1.456 0.822 16.236", "Au 2.906 1.658 18.600", "Re 4.355 2.496 20.854", "Re 7.255 4.169 22.930", "Re 8.705 5.007 24.987"]}, "with the buried layer": {"top_atoms_ang": ["Au -0.006 0.003 13.868", "Au 1.443 0.840 16.220", "Re 2.892 1.677 18.409", "Au 5.792 3.351 20.636"]}}, "run_times": ["r²SCAN+rVV10 relaxation of a bulk metal in the DFT code, 2 runs (1 to 2 atoms): 8 to 15 s each on 8 vCPUs (AMD EPYC).", "r²SCAN+rVV10 relaxation of a clean slab (8 atoms): 70 s on 16 vCPUs (AMD EPYC).", "r²SCAN+rVV10 relaxation of whole layers, with the search for lower states, in the DFT code, 8 runs (9 to 11 atoms): 196 to 770 s each on 8 vCPUs (AMD EPYC, Intel Xeon).", "r²SCAN+rVV10 relaxation of whole layers from a shifted start, with no symmetry, in the DFT code, 4 runs (9 to 11 atoms): 79 to 291 s each on 8 vCPUs (AMD EPYC).", "PBEsol relaxation of a bulk metal in the DFT code, 2 runs (1 to 2 atoms): 7 to 9 s each on 8 vCPUs (AMD EPYC).", "PBEsol relaxation of a clean slab (8 atoms): 6 s on 16 vCPUs (AMD EPYC).", "PBEsol relaxation of whole layers, with the search for lower states, in the DFT code, 4 runs (9 to 11 atoms): 130 to 369 s each on 8 vCPUs (AMD EPYC).", "PBEsol relaxation of whole layers from a shifted start, with no symmetry, in the DFT code, 4 runs (9 to 11 atoms): 33 to 191 s each on 8 vCPUs (AMD EPYC).", "rev-vdW-DF2 relaxation of a bulk metal in the DFT code, 2 runs (1 to 2 atoms): 7 to 11 s each on 8 vCPUs (AMD EPYC).", "rev-vdW-DF2 relaxation of a clean slab (8 atoms): 6 s on 16 vCPUs (AMD EPYC).", "rev-vdW-DF2 relaxation of whole layers, with the search for lower states, in the DFT code, 4 runs (9 to 11 atoms): 123 to 280 s each on 8 vCPUs (AMD EPYC, Intel Xeon).", "rev-vdW-DF2 relaxation of whole layers from a shifted start, with no symmetry, in the DFT code, 4 runs (9 to 11 atoms): 51 to 142 s each on 8 vCPUs (AMD EPYC).", "RPBE relaxation of a bulk metal in the DFT code, 2 runs (1 to 2 atoms): 7 to 8 s each on 8 vCPUs (AMD EPYC).", "RPBE relaxation of a clean slab (8 atoms): 7 s on 16 vCPUs (AMD EPYC).", "RPBE relaxation of whole layers, with the search for lower states, in the DFT code, 4 runs (9 to 11 atoms): 110 to 261 s each on 8 vCPUs (AMD EPYC).", "RPBE relaxation of whole layers from a shifted start, with no symmetry, in the DFT code, 4 runs (9 to 11 atoms): 41 to 228 s each on 8 vCPUs (AMD EPYC).", "r²SCAN+rVV10 single point of a clean slab, with the search for lower states, in the DFT code (8 atoms): 63 s on 16 vCPUs (AMD EPYC).", "r²SCAN+rVV10 states of a free atom in the DFT code (1 atoms): 34 s on 8 vCPUs (AMD EPYC).", "PBEsol single point of a clean slab, with the search for lower states, in the DFT code (8 atoms): 35 s on 16 vCPUs (AMD EPYC).", "PBEsol states of a free atom in the DFT code (1 atoms): 11 s on 8 vCPUs (AMD EPYC).", "rev-vdW-DF2 single point of a clean slab, with the search for lower states, in the DFT code (8 atoms): 36 s on 16 vCPUs (AMD EPYC).", "rev-vdW-DF2 states of a free atom in the DFT code (1 atoms): 17 s on 8 vCPUs (AMD EPYC).", "RPBE single point of a clean slab, with the search for lower states, in the DFT code (8 atoms): 32 s on 16 vCPUs (AMD EPYC).", "RPBE states of a free atom in the DFT code (1 atoms): 10 s on 8 vCPUs (AMD EPYC)."]}